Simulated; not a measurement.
{"material": "amorphous As₃₂Ge₂₂Se₃₈.₂Te₇.₈", "family": "chalcogenide glasses", "design": {"Ge": 22, "As": 32, "Sb": 0, "Si": 0, "Ga": 0, "chalcogens": {"Se": 83, "Te": 17}}, "nominal_atomic_percent": {"As": 32, "Ge": 22, "Se": 38.18, "Te": 7.82}, "method": "One small cell of this glass, which a learned potential quenched from the melt. r²SCAN-D3 in the DFT code relaxed the atoms without spin, in a cell whose volume the potential had set, and HSE06 was run on the result. A gap lies between a cell's highest filled and lowest empty levels at Γ. The gap without tail states leaves about four orbitals per hundred atoms out of each band. The formation energy is from the elements' crystals, with no correction. The quench is many orders of magnitude faster than any real melt's, and the glass has no hydrogen or pores, so a deposited film may be denser or lighter. This composition may crystallise or unmix when it is really melted. In tests r²SCAN-D3 lowered the potential's resting cells by 20 to 75 meV/atom, so the potential's structures are approximate.", "check_against_measurements": "None of these values has been checked against measurements.", "atoms_in_the_cell": {"As": 26, "Ge": 18, "Se": 31, "Te": 6}, "shows_crystalline_order": false, "formation_energy_ev_per_atom": -0.041, "r2scan_gap_ev": 0.879, "r2scan_gap_without_tail_states_ev": 1.459, "hse06_gap_ev": 1.248, "hse06_gap_without_tail_states_ev": 1.904, "relaxation": {"converged": true, "steps": 15, "energy_change_ev": -1.734, "largest_force_left_ev_per_angstrom": 0.058}, "structure_from_the_learned_potential": {"cubic_cell_side_angstrom": 13.408, "positions_angstrom": {"As": [[1.985, 4.14, 7.453], [7.783, 11.224, 10.374], [1.36, 0.292, 6.865], [0.397, 7.541, 7.797], [10.967, 1.001, 5.042], [11.721, 1.41, 0.629], [1.084, 5.629, 9.232], [12.075, 6.493, 2.35], [12.541, 6.035, 4.739], [10.872, 2.984, 3.403], [1.428, 2.037, 8.676], [12.803, 12.671, 13.117], [8.658, 6.779, 2.791], [5.836, 8.638, 5.777], [0.361, 8.312, 2.569], [11.613, 0.514, 9.938], [10.401, 2.605, 12.266], [3.88, 1.474, 10.832], [2.057, 11.354, 2.312], [6.912, 13.058, 8.873], [8.924, 6.257, 5.169], [10.693, 4.484, 5.378], [0.535, 2.512, 0.643], [0.241, 9.297, 0.287], [11.168, 9.094, 0.004], [12.403, 2.137, 8.171]], "Ge": [[11.135, 9.993, 9.66], [5.903, 9.656, 10.727], [4.483, 13.118, 5.537], [4.987, 3.363, 9.703], [6.144, 6.579, 10.372], [4.526, 12.865, 9.595], [12.267, 3.975, 11.43], [7.864, 0.112, 5.37], [8.247, 4.617, 1.673], [6.159, 6.744, 2.785], [3.902, 11.247, 4.012], [0.973, 7.162, 12.614], [2.476, 7.349, 10.518], [10.901, 7.679, 5.763], [12.264, 10.056, 3.38], [4.941, 12.664, 13.407], [5.694, 10.298, 2.619], [0.393, 4.786, 1.739]], "Se": [[5.415, 6.362, 5.003], [4.386, 4.207, 7.568], [6.874, 7.998, 12.128], [11.694, 4.202, 9.109], [4.575, 5.063, 11.341], [7.39, 9.642, 4.167], [1.043, 9.117, 9.48], [7.93, 5.619, 9.12], [3.057, 12.17, 7.837], [9.594, 12.78, 3.916], [2.665, 1.342, 5.204], [4.777, 8.331, 1.667], [6.893, 11.814, 6.807], [1.059, 3.225, 11.818], [12.209, 6.24, 12.16], [9.404, 4.73, 13.036], [5.032, 8.22, 8.99], [2.251, 5.971, 0.846], [8.765, 9.6, 8.966], [9.19, 1.685, 6.555], [11.38, 7.45, 8.128], [0.102, 12.097, 3.499], [3.535, 9.325, 5.348], [0.276, 13.137, 10.919], [10.323, 10.083, 2.024], [5.884, 4.775, 1.472], [6.074, 1.031, 4.197], [5.803, 1.178, 12.282], [8.588, 2.618, 2.848], [11.347, 9.956, 5.553], [6.835, 11.663, 1.03]], "Te": [[7.577, 3.147, 9.573], [1.032, 4.049, 4.159], [3.03, 0.228, 1.505], [3.799, 11.05, 11.549], [11.433, 12.128, 8.011], [10.622, 11.429, 12.212]]}}, "structure_relaxed_by_dft": {"cubic_cell_side_angstrom": 13.408, "positions_angstrom": {"As": [[1.953, 4.199, 7.55], [7.765, 11.041, 10.337], [1.253, 0.477, 6.855], [0.546, 7.475, 7.808], [11.124, 1.093, 5.044], [11.699, 1.544, 0.819], [1.126, 5.666, 9.364], [11.985, 6.602, 2.192], [12.457, 6.054, 4.566], [10.955, 3.107, 3.447], [1.447, 2.111, 8.754], [12.744, 12.849, 13.24], [8.667, 6.886, 2.595], [6.122, 8.712, 5.915], [0.418, 8.321, 2.235], [11.75, 0.354, 9.956], [10.277, 2.441, 12.388], [3.86, 1.282, 10.725], [2.339, 11.222, 2.533], [6.842, 12.853, 8.845], [9.068, 6.502, 5.034], [10.657, 4.62, 5.396], [0.468, 2.679, 0.733], [0.034, 9.36, 0.055], [10.924, 9.381, 13.353], [12.421, 2.094, 8.276]], "Ge": [[11.169, 9.859, 9.748], [5.891, 9.501, 10.667], [4.553, 0.142, 5.88], [4.998, 3.165, 9.602], [6.149, 6.391, 10.407], [4.303, 12.793, 9.179], [11.969, 4.003, 11.465], [7.946, 0.34, 5.467], [8.185, 4.585, 1.763], [6.18, 6.725, 2.907], [4.08, 11.508, 4.32], [0.592, 7.166, 12.296], [2.463, 7.455, 10.596], [11.142, 7.838, 5.75], [12.477, 10.125, 3.196], [4.948, 12.4, 13.2], [5.634, 10.307, 2.734], [0.383, 4.95, 1.725]], "Se": [[5.733, 6.39, 5.216], [4.316, 3.842, 7.447], [6.601, 7.859, 12.223], [11.402, 4.058, 9.148], [4.579, 4.845, 11.237], [7.47, 9.692, 4.12], [1.141, 9.181, 9.328], [7.949, 5.466, 9.182], [2.38, 12.064, 7.927], [9.622, 12.952, 3.972], [2.578, 1.352, 5.066], [4.644, 8.268, 1.965], [7.288, 11.825, 6.764], [0.766, 3.247, 11.858], [11.735, 6.228, 12.327], [8.868, 4.365, 12.908], [5.162, 8.027, 8.929], [2.071, 6.037, 0.505], [8.778, 9.377, 9.026], [9.433, 1.794, 6.655], [11.431, 7.508, 8.096], [0.317, 12.177, 3.426], [3.862, 9.469, 5.59], [0.382, 13.108, 11.118], [10.355, 10.112, 2.154], [5.802, 4.707, 1.712], [6.107, 1.36, 4.452], [5.924, 0.773, 11.982], [8.708, 2.602, 2.894], [12.007, 9.984, 5.528], [6.765, 11.334, 0.839]], "Te": [[7.576, 2.909, 9.365], [1.229, 4.663, 4.185], [3.102, 13.402, 1.275], [3.739, 10.94, 11.261], [11.507, 12.006, 8.105], [10.509, 11.796, 12.322]]}}, "run_times": ["a learned potential's quench at 0.5 K/ps in LAMMPS, 4 melts to a run, 4 runs (399 to 401 atoms): 4,520 to 7,712 s each on 4 vCPUs (AMD EPYC, Intel Xeon).", "a learned potential's quench of 6 small cells in LAMMPS (81 atoms): 236 s on 4 vCPUs (AMD EPYC).", "r²SCAN-D3 relaxation, 6 runs (81 to 82 atoms): 209 to 1,228 s each on 16 vCPUs (AMD EPYC, Intel Xeon).", "r²SCAN-D3 single point, 6 runs (81 to 82 atoms): 9 to 51 s each on 16 vCPUs (AMD EPYC, Intel Xeon).", "HSE06 single point, 6 runs (81 to 82 atoms): 29 to 88 s each on 16 vCPUs (AMD EPYC, Intel Xeon)."]}